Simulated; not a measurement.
{"formula": "NdSI", "space_group": "R-3m", "property": "Bader charges", "method": {"name": "r²SCAN+rVV10, with Bader's analysis of the density", "program": "our DFT code", "known_error": "In our tests on ten compounds of lanthanides with 4f in the core, our DFT code's charge on the lanthanide was 0.03 to 0.08 e higher than VASP's, and no other element's differed by more."}, "notes": ["A Bader charge is not an oxidation state: in a salt it's usually smaller, and in an alloy it also counts how the atoms share the space.", "Our own script averages the atoms' charges, and gives any maximum of the density on a bond between two like atoms of a non-metal or metalloid to those atoms.", "The values leave out spin–orbit coupling.", "The remaining notes are on the crystal's structure and ground state.", "Nd is calculated as trivalent, with its 4f electrons held in the core, so their moment and levels are left out. Its PAW file is pslibrary's, regenerated with an added f projector that was set by agreement with VASP.", "The gap in r²SCAN+rVV10 is usually too narrow, but the 4f levels that are left out, above all Pr's and Tb's, can really lie inside a wide gap, and make the real one narrower still.", "With spin–orbit coupling a gap in r²SCAN+rVV10 is usually too narrow, so it needn't be nearer the real one than the gap without.", "The ground state's values with spin–orbit coupling are our DFT code's without it, plus the changes that VASP finds in r²SCAN, since our DFT code can't add it with our PAW files that hold 4f electrons in the core."], "caution": "The crystal's structure or ground state is in some doubt; see the notes after the results.", "values": {"mean_charges_e": {"Nd": 1.95, "S": -1.28, "I": -0.68}, "mean_basin_volumes_Å3": {"Nd": 19.9, "S": 29.6, "I": 51.1}}, "structure": {"cell": {"a": 4.624, "c": 32.799}, "sites": [["Nd", "6c", 0, 0, 0.1115], ["S", "6c", 0, 0, 0.1985], ["I", "6c", 0, 0, 0.3837]], "relaxed_in": "r²SCAN+rVV10", "starting_structure": "a guess, made by putting other elements into another crystal's structure, and relaxing or resizing it with learned potentials"}, "ground_state": {"method": "r²SCAN+rVV10", "program": "our DFT code", "energy_above_hull_meV_per_atom": 0, "magnetic_order_without_4f_moments": "none"}, "notes_on_the_results": {"notes": ["The remaining notes are on the crystal's structure and ground state.", "The ground state's band edges weren't searched for again with spin–orbit coupling, so its gap with that may be too wide."]}, "run_times": {"this_property": ["Our DFT code, r²SCAN+rVV10 single point with Bader charges (6 atoms, 242 k-points): 25 s on 4 vCPUs (Intel Xeon)."]}}